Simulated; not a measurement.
{"formula": "MnTi3S6", "space_group": "P-31c", "property": "plasma frequency and Fermi velocity", "method": {"name": "r²SCAN", "program": "The DFT code and BoltzTraP2 26.3.1", "known_error": "In our tests on 28 metals, its plasma frequencies missed the measured ones by 13% in the median and were mostly too high, most of all in the magnets Fe and FeSn, at 1.7 and 2.6 times the measured."}, "notes": ["BoltzTraP2 interpolated the bands from 213 irreducible k-points. The sums over the Fermi surface are at 300 K, without spin–orbit coupling. The plasma frequency is Drude's, unscreened. All electrons are taken to have one mean free path λ, which isn't calculated. Correlations that make electrons heavier are left out.", "These are the figures of the magnetic order that is given, and can change much with that order.", "The remaining notes are on the crystal's structure and ground state.", "Without a U, r²SCAN can turn an insulating sulfide or selenide with moments into a metal, as r²SCAN did GaV₄S₈ in our tests, though most such metals had no gap in HSE06 either.", "r²SCAN can give a metal moments that are too large, or that the real one lacks, and can choose the wrong order."], "values": {"plasma_frequency_eV": 2.22, "rms_fermi_velocity_1e5_m_per_s": 2.75, "resistivity_times_mean_free_path_1e-16_ohm_m2": 28.9, "lowest_plasma_frequency_eV": 1.16, "highest_plasma_frequency_eV": 2.6, "resistivity_times_mean_free_path_along_best_axis_1e-16_ohm_m2": 21.6, "resistivity_times_mean_free_path_along_worst_axis_1e-16_ohm_m2": 90.0, "spin_polarisation_of_current_percent": -61}, "structure": {"cell": {"a": 5.952, "c": 11.935}, "sites": [["Mn", "2c", "1/3", "2/3", 0.25], ["Ti", "2b", 0, 0, 0], ["Ti", "4f", "1/3", "2/3", 0.5048], ["S", "12i", 0.0026, 0.3335, 0.1203]], "relaxed_in": "r²SCAN", "starting_structure": "a guess, made by putting other elements into another crystal's structure, and relaxing or resizing it with learned potentials"}, "ground_state": {"method": "r²SCAN", "program": "dft", "energy_above_hull_meV_per_atom": 0, "magnetic_order": "ferrimagnetic"}, "notes_on_the_results": {"notes": ["The plasma frequency is 2.60 eV in the ab plane and 1.16 along c, with a root mean square of 2.22.", "The resistivity times λ is 21.6 × 10⁻¹⁶ Ω m² in the ab plane and 90.0 along c, with a harmonic mean of 28.9.", "The mean plasma frequency is 0.98 eV for the majority spin and 1.99 eV for the minority spin, which add in squares. In these sums the two spins have 0.07 and 0.38 states per eV and atom, with root-mean-square velocities of 3.01 and 2.70 × 10⁵ m/s. With one relaxation time, the current's spin polarisation is 61%, in favour of the minority spin."]}, "run_times": {"this_property": ["r²SCAN single point with band energies, 5 runs (20 atoms, 294 k-points, spin-polarised): from 19 s (bands at 35 k-points) to 2.1 min (bands at 320 k-points) on 16 vCPUs, summing to 6.8 min.", "BoltzTraP2, band interpolation and Boltzmann transport, 3 runs (20 atoms, 14 bands): from 3 s (35 irreducible k-points) to 4 s (213 irreducible k-points) on 4 vCPUs (Intel Xeon), summing to 10 s.", "Together these used 1.8 vCPU-hours."]}}